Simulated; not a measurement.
{"material": "F-43m CdS(110) on Pm-3m BaSnO₃(110)", "family": "junctions of semiconductors and insulators", "design": {"substrate": "BaSnO3", "film": "CdS F-43m", "fit": 1}, "method": "One abrupt interface between two stoichiometric slabs in vacuum, at 0 K, with the film strained to the substrate. Indices are on the axes of each space group's standard setting. Each crystal was relaxed beforehand in r²SCAN+rVV10 in VASP. The learned potential PET-MAD ranked its faces and endings, and with D3 chose the arrangement, and but for magnetic metals and some other magnets set the film's thinning and inner displacements and each slab's far face, which DFT holds as they are. r²SCAN+rVV10 in our DFT code (PAW, 480 eV, dipole correction) relaxed up to 6 Å on each side of the interface, and the same atoms of each slab alone, for up to three pairs of endings. The values are those of the pair with the highest work of separation less the cost of its two cuts, which is the potential's less what the bare slabs gain in DFT. Band edges are those of the unstrained bulk crystals in HSE06, plus any spin–orbit shift from r²SCAN in VASP, lined up by the atoms' potentials in each slab's middle, and followed to the interface along any field there.", "check_against_measurements": {"summary": "The valence offsets were compared with published measurements on 103 pairs, whatever face was measured, and the conduction offsets on 40, many of them derived from measured gaps. They were 0.91 and 0.93 eV off (root mean square). Half of the valence offsets were within 0.38 eV, but 19 missed by over 1 eV, and the worst by 3.9 eV. Sorted afterwards, those with a face that is said to be made neutral by a partly filled plane, or with a warning of a field, did no better than predicting no change, and those with a gap of over 6 eV were about 1.2 eV off. The work and the dipole are unchecked. About a fifth of the library was added after this comparison: most of its magnets, ordered alloys and semimetals, every crystal of over 24 atoms, and those with Pr, Nd or a noble gas.", "properties": {"valence offset": {"bar": "missed, with a mean error in a change of 0.92 eV, against a bar of 0.35 and 1.76 for predicting no change", "least_change_taken_as_resolved": "0.95 eV"}, "conduction offset": {"bar": "missed, with a mean error in a change of 0.70 eV, against a bar of 0.35 and 1.42 for predicting no change", "least_change_taken_as_resolved": "0.95 eV"}}}, "known_limit": "Our DFT code often warns that a k-mesh, which is shifted off Γ, lacks the crystal's symmetry. For 107 bulk crystals with that warning, the HSE06 gaps were within 0.1 eV of VASP's. Its effect on the slabs is untested.", "warnings": ["Nothing tests how far the two crystals would react in time, or whether this interface could be grown. Other faces, endings or oxygen contents can give very different values."], "caution": "Some of these results are doubtful; see the notes after them.", "substrate": {"formula": "BaSnO3", "space_group": "Pm-3m", "lattice_lengths_A": [4.123, 4.123, 4.123], "face": "(110)", "cells_in_the_ending": 1, "outer_planes_before_relaxing": "O, BaSnO at 1.5 Å, O₂ at 2.9 Å (the cut goes through a plane of O₂, and leaves it partly filled, with O)", "on_the_relaxed_bare_face": "each element's outermost atom lies at a depth of 0.0 Å for O, 1.0 Å for Ba and 1.2 Å for Sn", "hse06_gap_eV": 2.58, "r2scan_rvv10_gap_without_spin_orbit_coupling_eV": 1.63, "spin_orbit_coupling_included": true, "bare_ionisation_energy_eV": 7.59, "bare_electron_affinity_eV": 5.01}, "film": {"formula": "CdS", "space_group": "F-43m", "lattice_lengths_A": [5.862, 5.862, 5.862], "face": "(110)", "cells_in_the_ending": 1, "outer_planes_before_relaxing": "CdS, CdS at 2.1 Å", "on_the_relaxed_bare_face": "each element's outermost atom lies at a depth of 0.0 Å for S and 0.7 Å for Cd", "note": "The lattice lengths are the unstrained crystal's, and the bare levels the strained film's.", "hse06_gap_eV": 2.11, "r2scan_rvv10_gap_without_spin_orbit_coupling_eV": 1.5, "spin_orbit_coupling_included": true, "bare_ionisation_energy_eV": 6.68, "bare_electron_affinity_eV": 4.57}, "fit": "1 cell of CdS(110) on 1 of BaSnO₃(110), with [1-10] along [001], in 24.0 Å² and 57 atoms; the film is strained by −0.5% and −0.5% in the plane and +0.5% along its normal", "values": {"valence_offset_eV": 1.3, "conduction_offset_eV": 0.83, "work_of_separation_J_per_m2": 1.32, "shortest_distance_across_A": 2.48, "interface_dipole_eV": 0.39, "alignment": "staggered (type II), with the lower conduction edge in BaSnO₃ and the higher valence edge in CdS"}, "standard_errors": {}, "definitions": {"valence_offset_eV": "The film's valence edge less the substrate's.", "conduction_offset_eV": "The film's conduction edge less the substrate's.", "work_of_separation_J_per_m2": "The energy to part the interface into two relaxed slabs, with the film still strained.", "shortest_distance_across_A": "The shortest distance between an atom of the substrate and one of the film.", "interface_dipole_eV": "How far joining raises the film's levels against the substrate's, from where a common vacuum level puts them."}, "search": ["the learned potential PET-MAD, with D3's dispersion, relaxed 32 placings, and has a work of separation of 1.35 J/m² for this one", "BaSnO₃ ends, before relaxing and in one cell of its face, in O, BaSnO at 1.5 Å, O₂ at 2.9 Å (the cut goes through a plane of O₂, and leaves it partly filled, with O)", "CdS ends, before relaxing and in one cell of its face, in CdS, CdS at 2.1 Å"], "other_endings": [], "bonding": "shortest distance across 2.48 Å (Cd–O, the film's atom first); contacts within 1.17 times their covalent radii and 0.7 Å of both atoms' shortest: S–Sn 4.2 per nm² at 2.73 Å, S–Ba 8.3 per nm² at 3.30–3.40 Å", "structure": {"cell_A": [[4.123, 0.0, 0.0], [0.0, 5.831, 0.0], [0.0, 0.0, 56.0]], "symbols": "O Ba Sn O O O Ba Sn O O O Ba Sn O O O Ba Sn O O O Ba Sn O O O Ba Sn O O O Ba Sn O O Cd S Cd S Cd S Cd S Cd S Cd S Cd S Cd S Cd S Cd S Cd S", "substrate_atoms": 35, "positions_from_the_learned_potential_A": [[2.06, 4.47, 7.02], [0.0, 5.68, 8.03], [2.06, 2.97, 8.27], [0.0, 2.62, 8.18], [2.06, 1.3, 9.47], [2.06, 4.23, 9.84], [4.12, 2.89, 11.15], [2.06, 5.83, 11.11], [4.12, 0.02, 11.1], [2.06, 4.37, 12.58], [2.06, 1.46, 12.58], [0.0, 0.0, 14.03], [2.06, 2.92, 14.03], [0.0, 2.92, 14.03], [2.06, 1.46, 15.49], [2.06, 4.37, 15.49], [0.0, 2.92, 16.95], [2.06, 0.0, 16.95], [0.0, 0.0, 16.95], [2.06, 4.37, 18.41], [2.06, 1.46, 18.41], [0.0, 0.0, 19.86], [2.06, 2.92, 19.86], [0.0, 2.92, 19.86], [2.06, 1.46, 21.32], [2.06, 4.37, 21.32], [4.12, 2.91, 22.73], [2.06, 5.83, 22.78], [0.0, 0.02, 22.81], [2.07, 4.29, 24.12], [2.05, 1.35, 24.37], [4.12, 5.78, 25.82], [2.06, 2.94, 25.63], [4.12, 2.81, 25.73], [1.99, 4.37, 26.99], [0.01, 2.55, 48.32], [2.07, 1.39, 48.98], [2.07, 0.04, 46.86], [0.0, 4.41, 46.69], [0.0, 2.94, 44.62], [2.07, 1.47, 44.71], [2.06, 0.07, 42.59], [0.0, 4.43, 42.59], [0.0, 2.98, 40.51], [2.06, 1.51, 40.51], [2.06, 0.07, 38.42], [0.0, 4.43, 38.42], [0.0, 2.98, 36.34], [2.06, 1.51, 36.34], [2.06, 0.07, 34.26], [0.0, 4.43, 34.25], [0.01, 2.94, 32.2], [2.07, 1.49, 32.17], [2.06, 0.07, 30.01], [0.0, 4.49, 30.21], [0.11, 3.13, 28.15], [2.16, 1.51, 27.99]], "relaxed_positions_A": [[2.06, 4.47, 7.02], [0.0, 5.68, 8.03], [2.06, 2.97, 8.27], [0.0, 2.62, 8.18], [2.06, 1.3, 9.47], [2.06, 4.23, 9.84], [4.12, 2.89, 11.15], [2.06, 5.83, 11.11], [4.12, 0.02, 11.1], [2.06, 4.37, 12.58], [2.06, 1.46, 12.58], [0.0, 0.0, 14.03], [2.06, 2.92, 14.03], [0.0, 2.92, 14.03], [2.06, 1.46, 15.49], [2.06, 4.37, 15.49], [0.0, 2.92, 16.95], [2.06, 0.0, 16.95], [0.0, 0.0, 16.95], [2.06, 4.37, 18.41], [2.06, 1.46, 18.41], [0.0, 0.0, 19.86], [2.06, 2.92, 19.86], [0.0, 2.92, 19.86], [2.06, 1.46, 21.32], [2.06, 4.37, 21.32], [4.12, 2.91, 22.76], [2.06, 5.83, 22.79], [0.0, 0.02, 22.78], [2.07, 4.28, 24.11], [2.06, 1.36, 24.35], [4.12, 5.78, 25.84], [2.06, 2.94, 25.64], [4.12, 2.82, 25.7], [2.01, 4.39, 26.97], [0.01, 2.59, 48.33], [2.07, 1.43, 48.99], [2.07, 0.09, 46.87], [0.01, 4.46, 46.7], [0.01, 2.98, 44.62], [2.07, 1.51, 44.71], [2.07, 0.12, 42.6], [0.01, 4.47, 42.6], [0.01, 3.03, 40.52], [2.07, 1.56, 40.51], [2.07, 0.12, 38.43], [0.01, 4.47, 38.43], [0.01, 3.03, 36.35], [2.07, 1.56, 36.35], [2.07, 0.12, 34.26], [0.01, 4.47, 34.26], [0.01, 2.98, 32.23], [2.07, 1.53, 32.15], [2.07, 0.08, 30.05], [0.01, 4.5, 30.21], [0.08, 3.13, 28.16], [2.13, 1.51, 27.97]], "largest_force_eV_per_A": 0.075}, "notes_on_the_results": {"warnings": ["BaSnO₃'s bare levels, and so the dipole, are those of its partly filled plane, and may be far from a real surface's. So may the line-up, where the crystals hardly bond."]}, "run_times": ["structure search with the learned potential PET-MAD and D3 (57 atoms): 101 s on 16 vCPUs (Intel Xeon).", "r²SCAN+rVV10 potentials and edges of a bulk crystal in our DFT code, 2 runs (2 to 5 atoms): 8 to 13 s each on 16 vCPUs (AMD EPYC, Intel Xeon).", "HSE06 band edges of a bulk crystal in our DFT code, 2 runs (2 to 5 atoms): 6 to 7 s each on 16 vCPUs (AMD EPYC, Intel Xeon).", "r²SCAN+rVV10 relaxation of a slab in our DFT code, 3 runs (22 to 57 atoms): 19 to 314 s each on 16 vCPUs (AMD EPYC, Intel Xeon).", "r²SCAN+rVV10 single point of a slab in our DFT code, 3 runs (22 to 57 atoms): 12 to 85 s each on 16 vCPUs (AMD EPYC)."]}